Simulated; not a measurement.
{"formula": "Ra2EuWO6", "space_group": "Fm-3m", "property": "plasma frequency and Fermi velocity", "method": {"name": "r²SCAN", "program": "The DFT code and BoltzTraP2 26.3.1", "known_error": "In our tests on 28 metals, its plasma frequencies missed the measured ones by 13% in the median and were mostly too high, most of all in the magnets Fe and FeSn, at 1.7 and 2.6 times the measured."}, "notes": ["BoltzTraP2 interpolated the bands from 904 irreducible k-points. The sums over the Fermi surface are at 300 K, without spin–orbit coupling. The plasma frequency is Drude's, unscreened. All electrons are taken to have one mean free path λ, which isn't calculated. Correlations that make electrons heavier are left out.", "r²SCAN puts europium's filled 4f states too high, so the real crystal may be a semiconductor, with no Fermi surface.", "These are the figures of the magnetic order that is given, and can change much with that order.", "The remaining notes are on the crystal's structure and ground state.", "Nearly all the compounds of Ra from which the hull is built are copies of like elements' compounds, so a missing competing phase is likelier than usual.", "r²SCAN can make the volume of a compound of divalent Eu 5% too small.", "r²SCAN can choose the wrong magnetic order in a metal."], "caution": "Some of these results are doubtful; see the notes after them.", "structure": {"cell": {"a": 8.634}, "sites": [["Ra", "8c", 0.25, 0.25, 0.25], ["Eu", "4a", 0, 0, 0], ["W", "4b", 0.5, 0.5, 0.5], ["O", "24e", 0.275, 0, 0]], "relaxed_in": "r²SCAN", "starting_structure": "a guess, made by putting other elements into another crystal's structure, with its cell estimated from like compounds, by learned potentials and a fit to DFT's volumes"}, "values": {"plasma_frequency_eV": 0.66, "rms_fermi_velocity_1e5_m_per_s": 1.31, "resistivity_times_mean_free_path_1e-16_ohm_m2": 220, "spin_polarisation_of_current_percent": 100}, "ground_state": {"method": "r²SCAN", "program": "dft", "energy_above_hull_meV_per_atom": 0, "magnetic_order": "ferromagnetic"}, "notes_on_the_results": {"notes": ["The mean plasma frequency is 0.66 eV for the majority spin and 0.01 eV for the minority spin, which add in squares. In these sums the two spins have 0.16 and 0.00 states per eV and atom. With one relaxation time, the current's spin polarisation is 100%, in favour of the majority spin.", "In this method it has few carriers, whose number rests on a slight overlap of the bands, so these figures are only rough.", "The remaining notes are on the crystal's structure and ground state.", "The crystal's relaxation began in space group C2/m with 10 atoms in the primitive cell, and ended within 0.03 Å of the higher symmetry of space group Fm-3m.", "r²SCAN puts europium's filled 4f states too high, which often closes a gap, and then makes its magnetic order unreliable. In that functional the crystal's electrons nearly fill whole bands, so the real one may well be a semiconductor.", "Spin–orbit coupling takes the ground state's density of states at the Fermi level from 0.22 to 0.14 per eV per atom."]}, "run_times": {"this_property": ["r²SCAN single point with band energies, 5 runs (10 atoms, 8×8×8 k-mesh, spin-polarised): from 2.0 min (bands at 366 k-points) to 7.3 min (bands at 904 k-points) on 16 vCPUs (Intel Xeon), summing to 16 min.", "BoltzTraP2, band interpolation and Boltzmann transport, 3 runs (10 atoms, 11 bands): from 5 s (150 irreducible k-points) to 7 s (904 irreducible k-points) on 4 vCPUs (AMD EPYC), summing to 17 s.", "Together these used 4.4 vCPU-hours."]}}